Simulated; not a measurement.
{"formula": "V2Te3", "space_group": "P-1", "property": "magnetic ground state among collinear orders", "method": {"name": "r²SCAN", "program": "dft", "known_error": "On metals of V to Ni other than oxides and halides in our tests, it told rightly whether a magnet has a net moment or is an antiferromagnet in 82 of 96, made strong magnets' net moments 14% too large on average, and gave moments to 13 of 22 that have no magnetic order. Its competing phases and elements may have used any of our builds. Put on one zero, their energies agreed within 0.13 meV per atom in nine of ten, but about one magnetic run in fifty ended in another state."}, "notes": ["The moments are spins alone, and a site's is that within a sphere whose radius is about 0.4 of its atom's shortest bond.", "A label such as V1 counts that element's sites, in the structure's order.", "The values with spin–orbit coupling rest on a further run, with no atom moved and the spins started along c. All the others leave it out.", "The polarisation is averaged over about 0.1 eV.", "Moments that are too large can reverse the polarisation's sign, as they do in iron.", "In our tests r²SCAN made most magnetic metals' net moments too large, a few by over half. A weak moment can be several times too large, and even a large one may not be real.", "r²SCAN's large moments on V made several metals' volumes over 5% too large in our tests."], "caution": "Some of these results are doubtful; see the notes after them.", "structure": {"cell": {"a": 7.361, "b": 7.869, "c": 9.293, "alpha": 90.24, "beta": 103.2, "gamma": 104.89}, "sites": [["V", "2i", 0.0194, 0.2463, 0.0295], ["V", "2i", 0.3066, 0.5475, 0.3226], ["V", "2i", 0.3227, 0.113, 0.316], ["V", "2i", 0.332, 0.3244, 0.8237], ["Te", "2i", 0.0283, 0.2529, 0.3201], ["Te", "2i", 0.063, 0.7718, 0.2826], ["Te", "2i", 0.2758, 0.5703, 0.0202], ["Te", "2i", 0.2823, 0.0642, 0.0199], ["Te", "2i", 0.3811, 0.5885, 0.6319], ["Te", "2i", 0.4208, 0.1129, 0.6296]], "relaxed_in": "r²SCAN", "starting_structure": "a guess, made by putting other elements into another crystal's structure, and relaxing or resizing it with learned potentials"}, "values": {"magnetic_order": "ferromagnetic", "kind_of_order_is_decided_in_this_method": true, "net_moment_μB_per_formula_unit": 4.06, "magnetisation_T": 0.37, "site_moments_μB": {"V1": 2.05, "V2": 2.06, "V3": 2.01, "V4": 2.15, "Te1": -0.18, "Te2": -0.16, "Te3": -0.13, "Te4": -0.16, "Te5": -0.17, "Te6": -0.18}, "spin_polarisation_at_fermi_level_percent": 71, "with_spin_orbit": {"sizes_of_spin_moments_μB": {"V": {"from": 2.03, "to": 2.16}, "Te": 0.16}, "net_spin_moment_μB_per_formula_unit": 4.13}, "without_it_on_the_same_k_points": {"sizes_of_spin_moments_μB": {"V": {"from": 2.02, "to": 2.15}, "Te": 0.16}, "net_spin_moment_μB_per_formula_unit": 4.08}, "list_of_orders": [{"order": "parallel spins", "energy_meV_per_magnetic_atom": 0}, {"order": "spins opposed in none of the V2–V4 pairs at 3.20 Å, none of the V1–V4 pairs at 3.26 Å, all of the V1–V1 pairs at 3.84 Å, none of the V2–V2 pairs at 4.05 Å, none of the V1–V1 pairs at 4.11 Å, all of the V3–V4 pairs at 5.10 Å and none of the V1–V4 pairs at 5.18 Å", "energy_meV_per_magnetic_atom": 16.5}, {"order": "spins opposed in none of the V2–V4 pairs at 3.20 Å, none of the V1–V4 pairs at 3.26 Å, none of the V1–V1 pairs at 3.84 Å, all of the V2–V2 pairs at 4.05 Å, none of the V1–V1 pairs at 4.11 Å, none of the V3–V4 pairs at 5.10 Å and none of the V1–V4 pairs at 5.18 Å", "energy_meV_per_magnetic_atom": 18.4}, {"order": "spins opposed in all of the V2–V4 pairs at 3.20 Å, none of the V1–V4 pairs at 3.26 Å, none of the V1–V1 pairs at 3.84 Å, none of the V2–V2 pairs at 4.05 Å, none of the V1–V1 pairs at 4.11 Å, all of the V3–V4 pairs at 5.10 Å and all of the V1–V4 pairs at 5.18 Å", "energy_meV_per_magnetic_atom": 41}]}, "ground_state": {"method": "r²SCAN", "program": "dft", "energy_above_hull_meV_per_atom": 4}, "notes_on_the_results": {"notes": ["By their coarse meshes of k-points, the list's energies can be several meV off.", "This is the lowest state found from 44 collinear starts. The list's distances and energies, per V, are from rougher runs with fewer k-points, on the structure relaxed from parallel spins. With the two compared states relaxed and with the full k-points, the best other state lies 12.9 meV per V higher. The list leaves out further states, from +27 up."]}}